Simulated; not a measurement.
{"series": "Reactions with Si2H6 in the gas: exchange of ligands, by its Si–H, at a precursor's F", "what_changes": "the precursor, which may be a fragment of one or the product of its earlier exchanges, and may never have been made", "about": "These values are gathered from the members' own records, and the series may have further members that aren't given here. A pair of members is compared in the methods that have both. The methods disagree on it if two put it in opposite orders, each by more than any stated margin, and it's otherwise too close to tell if one is within that margin. Signs are counted likewise. A percentage is null where the mean size is within the margin. Agreement between methods doesn't show that they're right.", "quantities": [{"quantity": "the reaction's enthalpy at 298 K, in kJ/mol", "methods_and_checks": ["Single points in def2-TZVPD in PySCF, on ωB97X-D3(BJ) structures (or in a few cases ωB97X-V's) that the learned potential OrbMol-v2 proposed, with harmonic thermal terms. Each is one reaction of free molecules in the gas, which was listed by rule, and the pair may react faster in another way. Against measurements on small molecules, ωB97M-V missed three of our five marks. Its reaction enthalpies are off by 7 kJ/mol on average (8%) in 27 cases with no transition metal, which passed, and by 20 (24%) in 14 with one, which missed. Its 16 rates of abstraction are off threefold on average, which passed. Its 12 other rates are off twentyfold, and their changes between like cases by 106%, which missed. The worst are its only two of transition metals: Ti(NMe2)4 with NH3 is ten million times too slow, for no known reason, and Fe(CO)4 with H2, which changes spin, 20,000 times too fast. Its 20 activation energies are off by 7 kJ/mol (42%), which missed. In that order CCSD(T), which lacks that Ti case, is off by 6%, 16%, elevenfold, eightfold and 21%. Four more cases have no calculated rate. Nearly all the rates are of silanes and germanes, and none is of Mo, W, Ru, Rh or Ir, nor of an exchange between centres, a silylation, an addition to an oxo or a transfer of O."], "members": [{"member": "AlF3 + Si2H6 → AlHF2 + SiH3SiH2F", "ωB97M-V": 45.6, "PW6B95-D3(BJ)": 47.1, "PBE0-D3(BJ)": 49.2, "r²SCAN-D4": 52.1}, {"member": "GaF3 + Si2H6 → GaHF2 + SiH3SiH2F", "note": "Its own record has doubts.", "ωB97M-V": -67.0, "PW6B95-D3(BJ)": -64.6, "PBE0-D3(BJ)": -61.0, "r²SCAN-D4": -62.0}, {"member": "HfF4 + Si2H6 → HfHF3 + SiH3SiH2F", "ωB97M-V": 94.9, "PW6B95-D3(BJ)": 97.9, "PBE0-D3(BJ)": 101.0, "r²SCAN-D4": 104.7}, {"member": "InF3 + Si2H6 → InHF2 + SiH3SiH2F", "note": "Its own record has doubts.", "ωB97M-V": -103.5, "PW6B95-D3(BJ)": -101.9, "PBE0-D3(BJ)": -99.1, "r²SCAN-D4": -99.3}, {"member": "IrF6 + Si2H6 → IrHF5 + SiH3SiH2F (IrF6 as a quartet) (IrHF5 as a quartet)", "note": "Its own record has doubts.", "ωB97M-V": -133.3, "PW6B95-D3(BJ)": -127.5, "PBE0-D3(BJ)": -122.2, "r²SCAN-D4": -109.6}, {"member": "MoF5 + Si2H6 → MoHF4 + SiH3SiH2F", "ωB97M-V": -31.7, "PW6B95-D3(BJ)": -27.4, "PBE0-D3(BJ)": -22.3, "r²SCAN-D4": -12.8}, {"member": "MoF6 + Si2H6 → MoHF5 + SiH3SiH2F", "ωB97M-V": -5.5, "PW6B95-D3(BJ)": -2.1, "PBE0-D3(BJ)": 4.2, "r²SCAN-D4": 24.6}, {"member": "MoO2F2 + Si2H6 → MoH(O)2F + SiH3SiH2F", "ωB97M-V": 4.1, "PW6B95-D3(BJ)": 9.3, "PBE0-D3(BJ)": 14.4, "r²SCAN-D4": 23.7}, {"member": "MoOF4 + Si2H6 → MoH(O)F3 + SiH3SiH2F", "ωB97M-V": -9.4, "PW6B95-D3(BJ)": -5.1, "PBE0-D3(BJ)": -0.1, "r²SCAN-D4": 13.8}, {"member": "NbF5 + Si2H6 → NbHF4 + SiH3SiH2F", "ωB97M-V": 41.5, "PW6B95-D3(BJ)": 43.2, "PBE0-D3(BJ)": 47.6, "r²SCAN-D4": 56.8}, {"member": "PtF6 + Si2H6 → PtHF5 + SiH3SiH2F (PtF6 as a triplet) (PtHF5 as a triplet)", "note": "Its own record has doubts.", "ωB97M-V": -227.5, "PW6B95-D3(BJ)": -217.5, "PBE0-D3(BJ)": -209.6, "r²SCAN-D4": -189.0}, {"member": "ReF6 + Si2H6 → ReHF5 + SiH3SiH2F", "note": "Its own record has doubts.", "ωB97M-V": -34.3, "PW6B95-D3(BJ)": -30.3, "PBE0-D3(BJ)": -25.6, "r²SCAN-D4": -11.8}, {"member": "RhF6 + Si2H6 → RhHF5 + SiH3SiH2F (RhF6 as a quartet) (RhHF5 as a quartet)", "note": "Its own record has doubts.", "ωB97M-V": -190.3, "PW6B95-D3(BJ)": -176.3, "PBE0-D3(BJ)": -166.8, "r²SCAN-D4": -134.3}, {"member": "RuF5 + Si2H6 → RuHF4 + SiH3SiH2F (RuF5 as a quartet) (RuHF4 as a quartet)", "note": "Its own record has doubts.", "ωB97M-V": -211.0, "PW6B95-D3(BJ)": -202.2, "PBE0-D3(BJ)": -196.3, "r²SCAN-D4": -176.9}, {"member": "RuOF4 + Si2H6 → RuH(O)F3 + SiH3SiH2F", "note": "Its own record has doubts.", "ωB97M-V": -158.6, "PW6B95-D3(BJ)": -151.0, "PBE0-D3(BJ)": -145.8, "r²SCAN-D4": -127.4}, {"member": "SiF4 + Si2H6 → SiHF3 + SiH3SiH2F", "ωB97M-V": 26.0, "PW6B95-D3(BJ)": 25.8, "PBE0-D3(BJ)": 27.9, "r²SCAN-D4": 31.0}, {"member": "TaF5 + Si2H6 → TaHF4 + SiH3SiH2F", "ωB97M-V": 52.9, "PW6B95-D3(BJ)": 53.9, "PBE0-D3(BJ)": 57.4, "r²SCAN-D4": 64.2}, {"member": "TiF4 + Si2H6 → TiHF3 + SiH3SiH2F", "ωB97M-V": 73.1, "PW6B95-D3(BJ)": 79.2, "PBE0-D3(BJ)": 85.7, "r²SCAN-D4": 94.6}, {"member": "WF6 + Si2H6 → WHF5 + SiH3SiH2F", "ωB97M-V": 52.5, "PW6B95-D3(BJ)": 54.7, "PBE0-D3(BJ)": 59.0, "r²SCAN-D4": 70.0}, {"member": "WOF4 + Si2H6 → WH(O)F3 + SiH3SiH2F", "ωB97M-V": 13.8, "PW6B95-D3(BJ)": 16.8, "PBE0-D3(BJ)": 20.2, "r²SCAN-D4": 29.8}, {"member": "ZrF4 + Si2H6 → ZrHF3 + SiH3SiH2F", "ωB97M-V": 100.6, "PW6B95-D3(BJ)": 103.7, "PBE0-D3(BJ)": 107.2, "r²SCAN-D4": 110.7}], "agreement": {"margin": 4.0, "all methods": {"on_each_member's_sign": {"agree": 19, "disagree": 2}, "on_each_pair's_order": {"agree": 204, "disagree": 1, "too_close_to_tell": 5}}, "PW6B95-D3(BJ) against ωB97M-V": {"on_each_member's_sign": {"agree": 20, "disagree": 0, "too_close_to_tell": 1}, "on_each_pair's_order": {"agree": 206, "disagree": 0, "too_close_to_tell": 4}, "mean_difference": 4.42, "mean_absolute_difference_as_percent_of_the_mean_size": 5.6, "mean_absolute_difference_in_changes_between_members_as_percent_of_their_mean_size": 3.2}, "PBE0-D3(BJ) against ωB97M-V": {"on_each_member's_sign": {"agree": 19, "disagree": 1, "too_close_to_tell": 1}, "on_each_pair's_order": {"agree": 206, "disagree": 0, "too_close_to_tell": 4}, "mean_difference": 9.15, "mean_absolute_difference_as_percent_of_the_mean_size": 11.5, "mean_absolute_difference_in_changes_between_members_as_percent_of_their_mean_size": 4.8}, "r²SCAN-D4 against ωB97M-V": {"on_each_member's_sign": {"agree": 19, "disagree": 2}, "on_each_pair's_order": {"agree": 204, "disagree": 1, "too_close_to_tell": 5}, "mean_difference": 20.0, "mean_absolute_difference_as_percent_of_the_mean_size": 25.0, "mean_absolute_difference_in_changes_between_members_as_percent_of_their_mean_size": 12.3}}}, {"quantity": "the enthalpy of the fastest path's highest saddle over the free reactants at 298 K, in kJ/mol", "methods_and_checks": ["Single points in def2-TZVPD in PySCF, on ωB97X-D3(BJ) structures (or in a few cases ωB97X-V's) that the learned potential OrbMol-v2 proposed, with harmonic thermal terms. Each is one reaction of free molecules in the gas, which was listed by rule, and the pair may react faster in another way. Against measurements on small molecules, ωB97M-V missed three of our five marks. Its reaction enthalpies are off by 7 kJ/mol on average (8%) in 27 cases with no transition metal, which passed, and by 20 (24%) in 14 with one, which missed. Its 16 rates of abstraction are off threefold on average, which passed. Its 12 other rates are off twentyfold, and their changes between like cases by 106%, which missed. The worst are its only two of transition metals: Ti(NMe2)4 with NH3 is ten million times too slow, for no known reason, and Fe(CO)4 with H2, which changes spin, 20,000 times too fast. Its 20 activation energies are off by 7 kJ/mol (42%), which missed. In that order CCSD(T), which lacks that Ti case, is off by 6%, 16%, elevenfold, eightfold and 21%. Four more cases have no calculated rate. Nearly all the rates are of silanes and germanes, and none is of Mo, W, Ru, Rh or Ir, nor of an exchange between centres, a silylation, an addition to an oxo or a transfer of O."], "members": [{"member": "AlF3 + Si2H6 → AlHF2 + SiH3SiH2F", "ωB97M-V": 29.5, "PW6B95-D3(BJ)": 24.0, "PBE0-D3(BJ)": 25.7, "r²SCAN-D4": 23.9}, {"member": "GaF3 + Si2H6 → GaHF2 + SiH3SiH2F", "note": "Its own record has doubts.", "ωB97M-V": 2.6, "PW6B95-D3(BJ)": 0.1, "PBE0-D3(BJ)": 1.6, "r²SCAN-D4": -4.1}, {"member": "HfF4 + Si2H6 → HfHF3 + SiH3SiH2F", "ωB97M-V": 85.1, "PW6B95-D3(BJ)": 80.3, "PBE0-D3(BJ)": 87.6, "r²SCAN-D4": 85.2}, {"member": "InF3 + Si2H6 → InHF2 + SiH3SiH2F", "note": "Its own record has doubts.", "ωB97M-V": -12.6, "PW6B95-D3(BJ)": -15.7, "PBE0-D3(BJ)": -14.1, "r²SCAN-D4": -17.2}, {"member": "MoF5 + Si2H6 → MoHF4 + SiH3SiH2F", "ωB97M-V": 40.0, "PW6B95-D3(BJ)": 36.1, "PBE0-D3(BJ)": 40.5, "r²SCAN-D4": 38.3}, {"member": "MoF6 + Si2H6 → MoHF5 + SiH3SiH2F", "ωB97M-V": 88.0, "PW6B95-D3(BJ)": 78.8, "PBE0-D3(BJ)": 87.1, "r²SCAN-D4": 87.6}, {"member": "MoO2F2 + Si2H6 → MoH(O)2F + SiH3SiH2F", "ωB97M-V": 68.0, "PW6B95-D3(BJ)": 63.5, "PBE0-D3(BJ)": 66.5, "r²SCAN-D4": 68.5}, {"member": "MoOF4 + Si2H6 → MoH(O)F3 + SiH3SiH2F", "ωB97M-V": 76.7, "PW6B95-D3(BJ)": 72.0, "PBE0-D3(BJ)": 77.8, "r²SCAN-D4": 79.6}, {"member": "NbF5 + Si2H6 → NbHF4 + SiH3SiH2F", "ωB97M-V": 70.1, "PW6B95-D3(BJ)": 66.2, "PBE0-D3(BJ)": 71.5, "r²SCAN-D4": 70.7}, {"member": "ReF6 + Si2H6 → ReHF5 + SiH3SiH2F", "note": "Its own record has doubts.", "ωB97M-V": 72.8, "PW6B95-D3(BJ)": 65.0, "PBE0-D3(BJ)": 72.6, "r²SCAN-D4": 73.1}, {"member": "RuF5 + Si2H6 → RuHF4 + SiH3SiH2F (RuF5 as a quartet) (RuHF4 as a quartet)", "note": "Its own record has doubts.", "ωB97M-V": -61.0, "PW6B95-D3(BJ)": -60.9, "PBE0-D3(BJ)": -57.1, "r²SCAN-D4": -59.1}, {"member": "SiF4 + Si2H6 → SiHF3 + SiH3SiH2F", "ωB97M-V": 166.3, "PW6B95-D3(BJ)": 159.6, "PBE0-D3(BJ)": 162.7, "r²SCAN-D4": 162.4}, {"member": "TaF5 + Si2H6 → TaHF4 + SiH3SiH2F", "ωB97M-V": 64.4, "PW6B95-D3(BJ)": 62.0, "PBE0-D3(BJ)": 67.4, "r²SCAN-D4": 67.0}, {"member": "TiF4 + Si2H6 → TiHF3 + SiH3SiH2F", "ωB97M-V": 107.5, "PW6B95-D3(BJ)": 100.9, "PBE0-D3(BJ)": 104.9, "r²SCAN-D4": 102.7}, {"member": "WF6 + Si2H6 → WHF5 + SiH3SiH2F", "ωB97M-V": 111.4, "PW6B95-D3(BJ)": 102.4, "PBE0-D3(BJ)": 109.1, "r²SCAN-D4": 108.2}, {"member": "WOF4 + Si2H6 → WH(O)F3 + SiH3SiH2F", "ωB97M-V": 76.3, "PW6B95-D3(BJ)": 73.2, "PBE0-D3(BJ)": 78.5, "r²SCAN-D4": 80.1}, {"member": "ZrF4 + Si2H6 → ZrHF3 + SiH3SiH2F", "ωB97M-V": 90.3, "PW6B95-D3(BJ)": 84.8, "PBE0-D3(BJ)": 91.5, "r²SCAN-D4": 88.8}], "agreement": {"margin": 4.0, "all methods": {"on_each_member's_sign": {"agree": 16, "disagree": 0, "too_close_to_tell": 1}, "on_each_pair's_order": {"agree": 123, "disagree": 0, "too_close_to_tell": 13}}, "PW6B95-D3(BJ) against ωB97M-V": {"on_each_member's_sign": {"agree": 16, "disagree": 0, "too_close_to_tell": 1}, "on_each_pair's_order": {"agree": 125, "disagree": 0, "too_close_to_tell": 11}, "mean_difference": -4.89, "mean_absolute_difference_as_percent_of_the_mean_size": 6.8, "mean_absolute_difference_in_changes_between_members_as_percent_of_their_mean_size": 4.9}, "PBE0-D3(BJ) against ωB97M-V": {"on_each_member's_sign": {"agree": 16, "disagree": 0, "too_close_to_tell": 1}, "on_each_pair's_order": {"agree": 126, "disagree": 0, "too_close_to_tell": 10}, "mean_difference": -0.0941, "mean_absolute_difference_as_percent_of_the_mean_size": 2.7, "mean_absolute_difference_in_changes_between_members_as_percent_of_their_mean_size": 4.8}, "r²SCAN-D4 against ωB97M-V": {"on_each_member's_sign": {"agree": 16, "disagree": 0, "too_close_to_tell": 1}, "on_each_pair's_order": {"agree": 125, "disagree": 0, "too_close_to_tell": 11}, "mean_difference": -1.16, "mean_absolute_difference_as_percent_of_the_mean_size": 3.7, "mean_absolute_difference_in_changes_between_members_as_percent_of_their_mean_size": 6.5}}}]}